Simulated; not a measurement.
{"reaction": "Ru(PhEt)(chd) + CH3 → Ru(cyclo[C(CHCH3)CHCHCHCHCH])(chd) + CH4", "what": "Abstraction in the gas: CH3 takes H from C.", "abbreviations": {"PhEt": "ethylbenzene, C8H10", "chd": "1,3-cyclohexadiene, C6H8"}, "about": "One reaction of two uncharged molecules in the gas. The first is a precursor for atomic layer or chemical vapour deposition, a fragment of one or the product of its earlier exchanges, and the other a co-reactant, etchant, by-product or radical that it may meet. Such reactions run where doses overlap, and are only analogues of those on a surface. The reaction was listed by rule, so the same pair may react faster in another way, and its molecules may never have been made. Each is taken as a monomer, though some, such as BH3 and many of Al's, dimerise. Formulas show which atoms are joined, and no multiple bonds.", "method": {"program": "PySCF 2.15.1, in Gaussian basis sets with density fitting. Elements beyond Kr have scalar-relativistic core potentials, and lighter ones no relativity.", "search": "The learned potential OrbMol-v2 searched each molecule's shapes, conformers and spins. It sought the path from random guesses with the bonds half made, and by drawing the free molecules together, and followed each saddle down on both sides. Isomers of one complex are taken to interconvert freely.", "structures": "The lowest few forms of each molecule and the lowest path's saddles were relaxed in ωB97X-D3(BJ), in def2-TZVP with def2-SVP on C and H. So were that path's intermediates, and the reactants' complex and the deepest one where the potential binds them by over 34 kJ/mol, in one whole spin. That functional also gave the harmonic vibrations (by finite differences), the dipoles, the Mayer bond orders and the Hirshfeld charges, whose free atoms are spherical, spin-restricted Hartree–Fock ones.", "energies": "Single points on those structures in def2-TZVPD, with no counterpoise correction. ωB97M-V is the main method, and each molecule has the spin that is lowest in it. Open shells are unrestricted, and so is a singlet saddle, pair's complex or molecule with a partly filled d shell, where ωB97X-D3(BJ) finds that lower. Those states were tested for stability only in that functional, from which the others start. The d⁰ molecules of Cr, Ru and Os were tested too, unless a doubt says otherwise, but are taken as open shells only where all four functionals prefer that by 8 kJ/mol or more, since exact exchange favours it. Other singlet molecules are restricted and untested. r²SCAN has no exact exchange, and usually puts barriers too low. Spin–orbit coupling is left out, but for the levels of free O, OH and halogen atoms, which are from separate first-order PBE0 runs in our DFT code.", "thermal_terms": "Ideal gases at 1 bar, of rigid rotors with unscaled harmonic vibrations, each in one conformer. The entropy of modes under about 100 cm⁻¹ is damped by Grimme's formula. All the methods share these terms.", "rates": "Transition-state theory from the free reactants over each saddle, with Eckart's tunnelling. That is in series with their meeting, as hard spheres 5 Å across, and with the products' parting, by detailed balance with such a meeting (or for a single product, with its falling apart at kT/h). They're forward rates, in the limit of high pressure, with any complex in a steady state. An error of 10 kJ/mol changes one eightfold at 300 °C. The shared entropies' error can be tenfold too, and isn't in the spread."}, "known_errors": ["Against measurements on small molecules, ωB97M-V missed three of our five marks. Its reaction enthalpies are off by 7 kJ/mol on average (8%) in 27 cases with no transition metal, which passed, and by 20 (24%) in 14 with one, which missed. Its 16 rates of abstraction are off threefold on average, which passed. Its 12 other rates are off twentyfold, and their changes between like cases by 106%, which missed. The worst are its only two of transition metals: Ti(NMe2)4 with NH3 is ten million times too slow, for no known reason, and Fe(CO)4 with H2, which changes spin, 20,000 times too fast. Its 20 activation energies are off by 7 kJ/mol (42%), which missed. In that order CCSD(T), which lacks that Ti case, is off by 6%, 16%, elevenfold, eightfold and 21%. Four more cases have no calculated rate. Nearly all the rates are of silanes and germanes, and none is of Mo, W, Ru, Rh or Ir, nor of an exchange between centres, a silylation, an addition to an oxo or a transfer of O.", "In 47 random cases with a rate, most of them small, a separate search from other random starts gave one over ten times higher in 1 (2%), by 300,000 times, and over ten times lower in 2.", "DFT refines only the potential's lowest saddle for a stage, unless that fails. "], "molecules": {"Ru(PhEt)(chd)": {"spin": "singlet", "reacting_bonds": ["C–H 1.10 Å, order 0.94"], "charges_e": ["Ru +0.32", "C -0.07"], "dipole_D": 2.2, "symmetry_number": 1}, "CH3": {"spin": "doublet", "dipole_D": 0.0, "symmetry_number": 6}, "Ru(cyclo[C(CHCH3)CHCHCHCHCH])(chd)": {"spin": "doublet", "charges_e": ["Ru +0.33"], "dipole_D": 1.77, "symmetry_number": 1}, "CH4": {"spin": "singlet", "reacting_bonds": ["C–H 1.10 Å, order 1.00"], "dipole_D": 0.0, "symmetry_number": 12}}, "reaction_enthalpy_at_298_K_kJ_mol": {"ωB97M-V": -60.4, "PW6B95-D3(BJ)": -74.5, "PBE0-D3(BJ)": -67.5, "r²SCAN-D4": -69.7, "range": "14.1 kJ/mol, 21% of their mean size", "signs": "agree"}, "of_which_zero_point_kJ_mol": 2.7, "reaction_entropy_at_298_K_J_mol_K": -1.7, "ωB97M-V_reaction_free_energy_at_1_bar_kJ_mol": {"100 °C": -59.9, "200 °C": -59.8, "300 °C": -59.7, "400 °C": -59.5}, "paths": [{"whole_spin": "doublet", "tries": 224, "path": "The lowest found. A lower one may exist.", "stages": [{"saddle_between": "the reactants' complex and the products' complex, by descents on the potential, whose saddle is like this one", "imaginary_mode_cm-1": "1730i", "enthalpy_over_the_free_reactants_at_298_K_kJ_mol": {"ωB97M-V": 39.8, "PW6B95-D3(BJ)": 27.8, "PBE0-D3(BJ)": 24.4, "r²SCAN-D4": 23.4, "range": "16.4 kJ/mol, 57% of their mean size", "signs": "agree"}, "of_which_zero_point_kJ_mol": -3.3, "entropy_at_298_K_J_mol_K": -140.6, "parting": ["C–H 1.29 Å, order 0.53"], "forming": ["C–H 1.40 Å, order 0.51"], "charge_on_the_first_reactants_atoms_e": 0.01, "spin_on_them": 0.47, "structure_Å": "Ru 0.00 0.00 0.00; C 3.91 1.35 -2.23; H 3.59 2.06 -3.00; H 3.96 0.35 -2.70; H 4.93 1.62 -1.92; C 2.96 1.35 -1.05; H 3.46 0.51 -0.20; H 2.96 2.30 -0.50; C 1.57 0.89 -1.34; C 0.45 1.77 -1.19; H 0.62 2.78 -0.83; C -0.88 1.35 -1.51; H -1.71 2.04 -1.38; C -1.11 0.02 -1.91; H -2.13 -0.33 -2.09; C -0.02 -0.89 -1.99; H -0.21 -1.94 -2.23; C 1.31 -0.46 -1.73; H 2.13 -1.17 -1.79; C 0.37 -1.32 1.60; H 1.15 -2.09 1.55; C 0.66 0.02 2.01; H 1.67 0.34 2.27; C -0.46 0.91 1.88; H -0.24 1.97 2.00; C -1.84 0.49 2.39; H -1.88 0.59 3.49; H -2.59 1.18 1.99; C -2.14 -0.95 1.96; H -2.34 -1.60 2.83; H -3.05 -0.98 1.34; C -0.98 -1.51 1.15; H -1.19 -2.47 0.66; C 4.03 -0.45 0.65; H 3.23 -1.19 0.76; H 4.26 0.10 1.57; H 4.92 -0.81 0.11"}], "lowest_complexes_found": [{"what": "the reactants' complex", "enthalpy_over_the_free_reactants_at_298_K_kJ_mol": {"ωB97M-V": -3.4, "PW6B95-D3(BJ)": -5.3, "PBE0-D3(BJ)": -2.9, "r²SCAN-D4": -0.6, "range": "4.7 kJ/mol, of values near zero", "signs": "too near zero to tell"}, "entropy_at_298_K_J_mol_K": -108.3, "parting": ["C–H 1.10 Å, order 0.94"], "forming": ["C–H 2.82 Å, order 0.02"], "charge_on_the_first_reactants_atoms_e": -0.01, "spin_on_them": 0.03}]}], "rates": {"°C": [100, 200, 300, 400], "log10_rate_constant_cm3_per_molecule_and_s": {"ωB97M-V": [-18.4, -17.5, -16.8, -16.2], "PW6B95-D3(BJ)": [-16.8, -16.2, -15.7, -15.3], "PBE0-D3(BJ)": [-16.4, -15.8, -15.4, -15.0], "r²SCAN-D4": [-16.3, -15.7, -15.3, -15.0], "range": [2.1, 1.8, 1.5, 1.2]}, "ωB97M-V_log10_chance_per_collision": [-9.2, -8.3, -7.6, -7.1], "ωB97M-V_limited_at_300_°C_by": "a saddle", "ωB97M-V_tunnelling_factor_at_the_highest_saddle": [9.1, 3.6, 2.4, 1.8]}, "run_times": ["search over shapes, conformers and spins, with the learned potential OrbMol-v2, 2 runs (32 to 33 atoms): 214 to 227 s each on 16 vCPUs (AMD EPYC).", "ωB97X-D3(BJ) relaxations and vibrations, and single points in four functionals, in PySCF, 2 runs (32 to 33 atoms): 4,570 to 9,396 s each on 16 vCPUs (AMD EPYC, Intel Xeon).", "search over shapes, conformers and spins, with the learned potential OrbMol-v2, 2 runs (4 to 5 atoms): 9 to 13 s each on 4 vCPUs (AMD EPYC, Intel Xeon).", "ωB97X-D3(BJ) relaxations and vibrations, and single points in four functionals, in PySCF, 2 runs (4 to 5 atoms): 15 to 17 s each on 4 vCPUs (AMD EPYC).", "search for a reaction's path, with the learned potential OrbMol-v2, 2 runs (37 atoms): 1,538 to 1,652 s each on 16 vCPUs (AMD EPYC).", "ωB97X-D3(BJ) saddle search and vibrations, and single points in four functionals, in PySCF (37 atoms): 9,072 s on 16 vCPUs (Intel Xeon).", "ωB97X-D3(BJ) relaxation of a complex, its vibrations, and single points in four functionals, in PySCF (37 atoms): 9,506 s on 16 vCPUs (AMD EPYC)."]}